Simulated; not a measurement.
{"capacitor": "A film of wurtzite Al₀.₆₇Sc₀.₃₃N (0001), 8 cation planes thick, at the polar bulk's lattice, between Ti-ended TiN(111) electrodes, polarised upwards, with one N vacancy in the layer of cation plane 3", "model": "It's a periodic stack at 0 K, which starts as one domain with abrupt, coherent interfaces, though the search may move their outermost anions. One slab of the electrode joins the film's top to the next image's bottom, which shorts the capacitor. The cell's area is 55.3 Å², each plane has 6 of the film's cations, and the electrodes are strained onto it. The alloy is one ordered arrangement, with the same composition in every layer, and its rarer cations in zigzag chains of neighbours across the film, so its gap can differ from a random alloy's. Unless a change is named, the film starts stoichiometric, in whole bilayers. Polarisation is counted from the flat, layered form's, so it points to the metal-polar face.", "method": "Plane-wave PAW DFT in VASP 6.6.1 at 520 eV, with 3 irreducible k-points, Gaussian smearing of 0.15 eV and no spin. For each face the learned potential PET-MAD proposed structures, from a basin-hopping search of the registry and the outermost atoms' places, at one orientation of the electrode. Where it found several low ones, they were ranked by three DFT steps each, in a film of 6 cation planes whose middle was held as in the bulk. The whole stack's atoms and its third cell vector were then relaxed in r²SCAN+rVV10, with PET-MAD proposing the steps. Every other method is a single point on that structure. In that relaxed stack PET-MAD tried 6 anions to take. After three DFT steps its best starts had 0.00 eV, 0.06 eV and 0.01 eV (from the unrelaxed site) over the one that was relaxed in r²SCAN+rVV10, as a neutral cell. The defect repeats every 55 Å² (1.8×10¹⁴ cm⁻²), with its nearest image 5.6 Å away. A defect can trade electrons with the electrodes, and a charged one is then a sheet of charge, which can cost more than a dilute one would. The N goes to N₂ at 0 K, with no zero-point energy or correction of the molecule's binding. Where atoms took each other's sites, the defect is given where it ended. The emptied site is carried with the cation planes beside it. The bands' shifts are those of the electrostatic potential at the cations. A barrier is the distance from the Fermi level to the film's band edge, extrapolated to its outermost cations along the straight line of the electrostatic potential at its middle's atoms, whose slope is the field. In a polar (001) fluorite that line is fitted with a tail from each face, which falls to 31% a plane, so its field is the one that the middle would have without the faces' distortions. r²SCAN+rVV10's edges are those of a crystal that repeats the film's middle, on a Γ-centred mesh and without spin–orbit coupling. A layer's offset is null where it lacks a fifth or more of the bulk's anions.", "known_errors": "These energies have no measured values to be checked against. Faces of nearly the same energy can have very different barriers, and the search can miss a lower one. Between HfO₂, Hf₀.₅Zr₀.₅O₂ and ZrO₂ on one electrode, beyond the usual shift between those films, 30% of the barriers differed by over 0.25 eV (14% of their mean), and the worst by 2.5 eV, which can reverse the change on switching. So such a difference may come from the face that was found, and not from the film or electrode.", "numerical_checks": "The relaxation took 4 DFT points, and left a largest force of 0.023 eV/Å. A single point with spin ended with no moment over 0.05 µB.", "doubts": ["The electrode is strained by up to 5.6%."], "the_film's_bulk": {"lattice": "stress-free", "atoms_in_its_cell": 12, "that_cell's_r²SCAN+rVV10_edges_A": [5.636, 5.657, 4.96], "angles_deg": [90.0, 90.0, 119.9], "gaps_eV": {"r²SCAN+rVV10": 3.28, "PBEsol": 2.8, "LDA": 2.75, "RPBE": 2.94, "TASK": 3.93, "HSE06": 4.2}, "the_polar_phase's_r²SCAN+rVV10_polarisation_across_the_film_uC_per_cm2": 106.3, "its_PBEsol_optical_permittivity": 5.7}, "the_electrodes": {"crystal": "rock-salt TiN", "face": "Ti-ended TiN(111)", "r²SCAN+rVV10_bulk_a_b_c_A": [4.222, 4.222, 4.222], "principal_strains_to_fit_the_film_percent": [-5.1, -5.6], "atomic_planes": 7, "atoms_in_its_first_plane": {"Ti": 8}}, "energy_to_make_it_eV": {"r²SCAN+rVV10": 4.96, "PBEsol": 4.39, "LDA": 4.87, "RPBE": 3.77, "the_methods_agree_in_sign": "yes", "PBEsol_on_a_finer_k-mesh": 4.4}, "without_the_defect": {"outcome": "It stays polar, with 106% of the bulk's polarisation across its middle.", "r²SCAN+rVV10_barriers_at_the_bottom_and_top_eV": {"for_electrons": [0.73, 1.78], "for_holes": [2.67, 1.62]}, "r²SCAN+rVV10_upward_field_MV_per_cm": 6.0}, "r²SCAN+rVV10_surroundings": {"the_emptied_site": {"height_above_the_bottom_cation_plane_A": 4.52, "its_nearest_atoms_before_A": "Al 1.91; Al 1.91; Sc 2.13; Sc 2.16; Sc 2.92", "and_after_A": "Al 1.93; Al 1.93; Sc 2.13; Sc 2.41; Sc 2.98"}, "electrons_that_the_electrode's_own_atoms_gain_at_the_bottom_and_top_by_Bader": [0.24, 0.01], "cation_planes_from_the_bottom": {"height_A": [0.0, 2.43, 4.97, 7.48, 10.0, 12.51, 15.0, 17.53], "cations'_offset_above_their_layer's_anions_A": [0.58, 0.45, 0.51, 0.56, 0.56, 0.56, 0.55, 0.59], "that_offset_in_the_bulk_A": [0.5, 0.5, 0.5, 0.5, 0.5, 0.5, 0.5, 0.5], "states_at_the_Fermi_level_per_eV_and_cation": [0.052, 0.017, 0.004, 0.00023, 0.00019, 0.00087, 0.0055, 0.019], "cations'_mean_Bader_charge_e": [2.13, 2.21, 1.99, 2.22, 2.22, 2.22, 2.22, 1.73], "that_offset_without_the_defect_A": [0.63, 0.53, 0.53, 0.54, 0.54, 0.54, 0.53, 0.56], "the_defect's_shift_of_the_bands_against_the_Fermi_level_eV": [-0.12, -0.34, -0.75, -0.5, -0.39, -0.28, -0.16, -0.08]}}, "r²SCAN+rVV10_structure": {"formula": "Sc16N71Al32Ti32", "cell_A": [[5.636, 0.0, 0.0], [0.0, 9.81, 0.0], [0.184, -4.883, 30.049]], "only_these_atoms_are_printed": "those within 4.5 Å of the defect", "the_emptied_site_x_y_z_A": [2.07, 0.01, 4.52], "atoms_x_y_z_A": "N 2.98 1.86 1.84; N 2.98 7.96 1.84; N 0.15 3.06 1.86; N 0.15 6.76 1.86; Sc 2.00 0.01 2.11; N 5.52 0.01 2.23; Al 1.89 3.20 2.54; Al 4.71 1.70 2.54; Al 1.89 6.62 2.54; Al 4.71 8.12 2.54; N 1.79 3.06 4.40; N 4.61 1.79 4.40; N 1.79 6.76 4.40; N 4.61 8.03 4.41; Sc 5.60 0.01 4.84; Al 0.02 3.24 5.02; Al 0.02 6.58 5.02; Al 2.87 1.68 5.05; Al 2.86 8.14 5.05; N 0.09 3.13 6.89; N 0.09 6.69 6.89; N 2.92 1.77 6.90; N 2.91 8.06 6.90; N 5.53 0.01 6.97; Sc 1.94 0.01 7.49; Al 1.88 3.25 7.49; Al 1.88 6.58 7.49; Al 4.72 1.67 7.50; Al 4.72 8.16 7.50"}, "run_times": ["r²SCAN+rVV10 relaxation of the film's bulk crystal in VASP (12 atoms): 1,844 s on 32 vCPUs (AMD EPYC).", "r²SCAN+rVV10, PBEsol, LDA, RPBE, TASK band edges of the film's bulk crystal in VASP (12 atoms): 82 s on 32 vCPUs (Intel Xeon).", "HSE06 band edges of the film's bulk crystal in VASP (12 atoms): 927 s on 32 vCPUs (AMD EPYC).", "r²SCAN+rVV10 Berry phases and PBEsol optical permittivity of the film's bulk crystal in VASP (12 atoms): 672 s on 32 vCPUs (AMD EPYC).", "r²SCAN+rVV10 relaxation of an electrode's bulk crystal in VASP (8 atoms): 752 s on 16 vCPUs (AMD EPYC).", "r²SCAN+rVV10 relaxation and single points of a molecule in VASP (2 atoms): 178 s on 16 vCPUs (AMD EPYC).", "search for an interface's structure with the learned potential PET-MAD, 2 runs (104 atoms): 495 to 572 s each on 32 vCPUs (AMD EPYC, Intel Xeon).", "first relaxation of a capacitor with the learned potential PET-MAD, 5 runs (128 to 152 atoms): 16 to 29 s each on 8 vCPUs (AMD EPYC).", "r²SCAN+rVV10 relaxation of a capacitor in VASP, with steps from PET-MAD, 8 runs (128 to 152 atoms): 1,398 to 3,572 s each on 32 vCPUs (AMD EPYC, Intel Xeon).", "search for a defect's site with the learned potential PET-MAD (152 atoms): 69 s on 32 vCPUs (AMD EPYC).", "r²SCAN+rVV10 single point of a capacitor in VASP, with Bader charges by critic2, 2 runs (151 to 152 atoms): 1,067 to 1,287 s each on 32 vCPUs (AMD EPYC, Intel Xeon).", "PBEsol, LDA, RPBE single points of a capacitor in VASP, 2 runs (151 to 152 atoms): 879 to 909 s each on 32 vCPUs (Intel Xeon).", "PBEsol single point of a capacitor in VASP, 2 runs (151 to 152 atoms): 941 to 1,062 s each on 32 vCPUs (Intel Xeon).", "r²SCAN+rVV10 single point of a capacitor with spin in VASP, 2 runs (151 to 152 atoms): 2,264 to 2,664 s each on 32 vCPUs (AMD EPYC, Intel Xeon).", "TASK single point of a capacitor in VASP (152 atoms): 976 s on 32 vCPUs (AMD EPYC).", "r²SCAN+rVV10 band edges and Berry phase of a crystal that repeats the film's middle in VASP (12 atoms): 92 s on 32 vCPUs (AMD EPYC)."]}